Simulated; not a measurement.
{"formula": "SrAg2Sn2", "space_group": "C2/m", "property": "plasma frequency and Fermi velocity", "method": {"name": "r²SCAN", "program": "The DFT code and BoltzTraP2 26.3.1", "known_error": "In our tests on 28 metals, its plasma frequencies missed the measured ones by 13% in the median and were mostly too high, most of all in the magnets Fe and FeSn, at 1.7 and 2.6 times the measured."}, "notes": ["BoltzTraP2 interpolated the bands from 432 irreducible k-points. The sums over the Fermi surface are at 300 K, without spin–orbit coupling. The plasma frequency is Drude's, unscreened. All electrons are taken to have one mean free path λ, which isn't calculated. Correlations that make electrons heavier are left out."], "values": {"plasma_frequency_eV": 5.4, "rms_fermi_velocity_1e5_m_per_s": 9.46, "resistivity_times_mean_free_path_1e-16_ohm_m2": 16.2, "lowest_plasma_frequency_eV": 4.83, "highest_plasma_frequency_eV": 6.37, "resistivity_times_mean_free_path_along_best_axis_1e-16_ohm_m2": 12.3, "resistivity_times_mean_free_path_along_worst_axis_1e-16_ohm_m2": 19.2}, "structure": {"cell": {"a": 12.424, "b": 4.698, "c": 4.717, "beta": 111.22}, "sites": [["Sr", "2a", 0, 0, 0], ["Ag", "4i", 0.2495, 0, 0.779], ["Sn", "4i", 0.378, 0, 0.3989]], "relaxed_in": "r²SCAN", "starting_structure": "a guess, made by putting other elements into another crystal's structure, and relaxing or resizing it with learned potentials"}, "ground_state": {"method": "r²SCAN", "program": "dft", "energy_above_hull_meV_per_atom": 0, "magnetic_order": "none"}, "notes_on_the_results": {"notes": ["The plasma frequency is 6.37 eV normal to the bc plane, 4.84 along b and 4.83 along c, with a root mean square of 5.40. On their own k-mesh, these sums have 0.32 states per eV and atom at the Fermi level.", "The resistivity times λ is 12.3 × 10⁻¹⁶ Ω m² at 2° from the normal to the bc plane and 19.2 across that direction, with a harmonic mean of 16.2."]}, "run_times": {"this_property": ["r²SCAN single point with band energies (5 atoms, 392 k-points, bands at 164 k-points): 25 s on 4 vCPUs (AMD EPYC).", "r²SCAN single point with band energies, 2 runs (5 atoms, 392 k-points): 9 s (bands at 432 k-points) and 12 s (bands at 320 k-points) on 16 vCPUs (AMD EPYC).", "BoltzTraP2, band interpolation and Boltzmann transport, 2 runs (5 atoms, 3 bands): 10 s (432 irreducible k-points) and 14 s (164 irreducible k-points) on 4 vCPUs (AMD EPYC).", "Together these used 8.9 vCPU-minutes."]}}